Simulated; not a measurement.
{"formula": "Ca3C3I2", "space_group": "Cmcm", "property": "orbital make-up of the electronic states", "method": {"name": "r²SCAN, with Löwdin's projections of the states", "program": "our DFT code", "known_error": "In our tests on 61 crystals, our DFT code and VASP agreed within 0.05 eV on a centre and 1 point on a share nine times in ten, but another choice of orbitals often changes a share by 10 to 60% of itself, and typically moves a centre by 0.1 eV, or by 0.3 for an early metal's d and 0.7 for a metal's p."}, "notes": ["Our DFT code projects the states on free atoms' orbitals, made orthogonal by Löwdin's method, and our own script averages over energy, so counts and shares are approximate.", "A shell's centre is the mean energy of the middle 80% of its filled states, over all its element's atoms, and its marks are the means around their 10% and 90% points. Its count includes its share of the bonds, so a formally empty shell has one too.", "Energies are from the valence-band top, and states are counted down to −17 eV. A shell may have gaps between its marks, so its centre is a mean and needn't be a level. Weight in a distant band can pull a mark far out, and the centre too.", "The shares of the highest filled and the lowest empty state are means over any states that are degenerate with them. Those within 0.3 eV can differ, since a flatter band nearby can outweigh that state.", "The rest of the states lies in shells that aren't named, such as most elements' outer s, or in no orbital, as between the atoms. Most metals' empty p shells aren't projected on, so their neighbours' counts and shares take in part of that weight.", "The empty d shell of Ca is projected on for the shares, and not for the counts.", "The d shell of Ca is wide enough to take in part of the neighbours' states, so its weight in the filled states can be too high.", "These states are calculated without spin–orbit coupling, which would split I 5p.", "The remaining notes are on the crystal's structure and ground state.", "The gap in r²SCAN is typically 20 to 30% too narrow, by our tests."], "values": {"filled_shells": {"C 2p": {"electrons_per_atom": 3.6, "centre_eV": null, "lower_mark_eV": null, "upper_mark_eV": -0.2}, "I 5p": {"electrons_per_atom": 5.7, "centre_eV": -3.17, "lower_mark_eV": -4.7, "upper_mark_eV": -1.4}}, "shares_within_0.3_eV_of_the_valence_band_top_percent": {"C 2p": 74, "Ca 3d": 20, "I 5p": 2, "the rest": 4}, "shares_within_0.3_eV_of_the_conduction_band_bottom_percent": {"Ca 3d": 68, "C 2p": 16, "I 5p": 1, "the rest": 15}, "shares_of_the_highest_filled_state_percent": {"C 2p": 79, "Ca 3d": 13, "I 5p": 5, "the rest": 3}, "shares_of_the_lowest_empty_state_percent": {"Ca 3d": 72, "C 2p": 12, "the rest": 16}}, "structure": {"cell": {"a": 4.046, "b": 14.589, "c": 12.132}, "sites": [["Ca", "4c", 0, 0.1333, 0.25], ["Ca", "8f", 0, 0.3314, 0.0568], ["C", "4c", 0, 0.7412, 0.25], ["C", "8f", 0, 0.2663, 0.6402], ["I", "4a", 0, 0, 0], ["I", "4c", 0, 0.4659, 0.25]], "relaxed_in": "r²SCAN", "starting_structure": "a guess, made by putting other elements into another crystal's structure, and relaxing or resizing it with learned potentials"}, "ground_state": {"method": "r²SCAN", "program": "our DFT code", "energy_above_hull_meV_per_atom": 90, "magnetic_order": "none"}, "notes_on_the_results": {"notes": ["Part of C 2p lies far down, among the s bands, which pull its lower mark down to −9.9 eV, and can pull its centre too, which comes out at −3.38 eV, so neither is given as a value."]}, "run_times": {"this_property": ["Our DFT code, r²SCAN single point with density of states, 2 runs (16 atoms, 147 k-points, 980-point k-mesh for the density of states): 46 to 79 s each on 16 vCPUs (Intel Xeon).", "Of these, the runs added for the analysis of the shells (methods run: r²SCAN) used 12 vCPU-minutes.", "Of these, the runs added for the analysis of the band edges (methods run: r²SCAN) used 21 vCPU-minutes.", "A calculation may also rest on runs that weren't added for it."]}}